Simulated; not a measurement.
{"material": "Amm2 BaTiO₃(010) on P-3m1 SrMg₂As₂(0001)", "family": "junctions of semiconductors and insulators", "design": {"substrate": "SrMg2As2", "film": "BaTiO3 Amm2", "fit": 1}, "method": "One abrupt interface between two stoichiometric slabs in vacuum, at 0 K, with the film strained to the substrate. Indices are on the axes of each space group's standard setting. Each crystal was relaxed beforehand in r²SCAN+rVV10 in VASP. The learned potential PET-MAD ranked its faces and endings, and with D3 chose the arrangement, and but for magnetic metals and some other magnets set the film's thinning and inner displacements and each slab's far face, which DFT holds as they are. r²SCAN+rVV10 in our DFT code (PAW, 480 eV, dipole correction) relaxed up to 6 Å on each side of the interface, and the same atoms of each slab alone, for up to three pairs of endings. The values are those of the pair with the highest work of separation less the cost of its two cuts, which is the potential's less what the bare slabs gain in DFT. Band edges are those of the unstrained bulk crystals in HSE06, plus any spin–orbit shift from r²SCAN in VASP, lined up by the atoms' potentials in each slab's middle, and followed to the interface along any field there.", "check_against_measurements": {"summary": "The valence offsets were compared with published measurements on 103 pairs, whatever face was measured, and the conduction offsets on 40, many of them derived from measured gaps. They were 0.91 and 0.93 eV off (root mean square). Half of the valence offsets were within 0.38 eV, but 19 missed by over 1 eV, and the worst by 3.9 eV. Sorted afterwards, those with a face that is said to be made neutral by a partly filled plane, or with a warning of a field, did no better than predicting no change, and those with a gap of over 6 eV were about 1.2 eV off. The work and the dipole are unchecked. About a fifth of the library was added after this comparison: most of its magnets, ordered alloys and semimetals, every crystal of over 24 atoms, and those with Pr, Nd or a noble gas.", "properties": {"valence offset": {"bar": "missed, with a mean error in a change of 0.92 eV, against a bar of 0.35 and 1.76 for predicting no change", "least_change_taken_as_resolved": "0.95 eV"}, "conduction offset": {"bar": "missed, with a mean error in a change of 0.70 eV, against a bar of 0.35 and 1.42 for predicting no change", "least_change_taken_as_resolved": "0.95 eV"}}}, "warnings": ["Nothing tests how far the two crystals would react in time, or whether this interface could be grown. Other faces, endings or oxygen contents can give very different values."], "caution": "Some of these results are doubtful; see the notes after them.", "substrate": {"formula": "SrMg2As2", "space_group": "P-3m1", "lattice_lengths_A": [4.402, 4.402, 7.389], "face": "(0001)", "cells_in_the_ending": 1, "outer_planes_before_relaxing": "Mg, As at 0.8 Å, Sr at 2.7 Å", "on_the_relaxed_bare_face": "each element's outermost atom lies at a depth of 0.0 Å for Mg, 0.6 Å for As and 2.6 Å for Sr", "hse06_gap_eV": 1.86, "r2scan_rvv10_gap_without_spin_orbit_coupling_eV": 1.7, "spin_orbit_coupling_included": true, "bare_ionisation_energy_eV": 4.18, "bare_electron_affinity_eV": 2.32}, "film": {"formula": "BaTiO3", "space_group": "Amm2", "lattice_lengths_A": [3.972, 5.668, 5.683], "face": "(010)", "cells_in_the_ending": 1, "outer_planes_before_relaxing": "O, BaTiO at 1.4 Å, O₂ at 2.8 Å (the cut goes through a plane of O₂, and leaves it partly filled, with O)", "on_the_relaxed_bare_face": "each element's outermost atom lies at a depth of 0.0 Å for O, 1.1 Å for Ba and 1.3 Å for Ti", "note": "The lattice lengths are the unstrained crystal's, and the bare levels the strained film's.", "hse06_gap_eV": 3.52, "r2scan_rvv10_gap_without_spin_orbit_coupling_eV": 2.44, "spin_orbit_coupling_included": true, "bare_ionisation_energy_eV": 7.22, "bare_electron_affinity_eV": 3.71}, "fit": "4 cells of BaTiO₃(010) on 5 of SrMg₂As₂(0001), with [100] along [1-100], in 83.9 Å² and 215 atoms; the film is strained by −3.2% and −4.0% in the plane and +2.2% along its normal", "values": {"valence_offset_eV": -3.31, "conduction_offset_eV": -1.65, "work_of_separation_J_per_m2": 0.96, "shortest_distance_across_A": 1.95, "interface_dipole_eV": -0.27, "alignment": "staggered (type II), with the lower conduction edge in BaTiO₃ and the higher valence edge in SrMg₂As₂"}, "standard_errors": {"valence_offset_eV": 0.2, "conduction_offset_eV": 0.2, "interface_dipole_eV": 0.2}, "definitions": {"valence_offset_eV": "The film's valence edge less the substrate's.", "conduction_offset_eV": "The film's conduction edge less the substrate's.", "work_of_separation_J_per_m2": "The energy to part the interface into two relaxed slabs, with the film still strained.", "shortest_distance_across_A": "The shortest distance between an atom of the substrate and one of the film.", "interface_dipole_eV": "How far joining raises the film's levels against the substrate's, from where a common vacuum level puts them.", "standard_errors": "Rough allowances for tied endings, a field in a slab, charge in r²SCAN's bands or a semimetal's gap on the k-mesh. They aren't statistical, and leave out the method's own error."}, "search": ["the learned potential PET-MAD, with D3's dispersion, relaxed 32 placings, and has a work of separation of 1.10 J/m² for this one", "SrMg₂As₂ ends, before relaxing and in one cell of its face, in Mg, As at 0.8 Å, Sr at 2.7 Å", "BaTiO₃ ends, before relaxing and in one cell of its face, in O, BaTiO at 1.4 Å, O₂ at 2.8 Å (the cut goes through a plane of O₂, and leaves it partly filled, with O)"], "other_endings": [], "bonding": "shortest distance across 1.95 Å (O–Mg, the film's atom first); contacts within 1.17 times their covalent radii and 0.7 Å of both atoms' shortest: O–Mg 4.8 per nm² at 1.95–2.08 Å, Ba–As 3.6 per nm² at 3.54–3.84 Å, Ba–Mg 2.4 per nm² at 3.83–4.12 Å", "structure": {"cell_A": [[0.0, 7.624, 0.0], [-11.005, -3.812, 0.0], [0.0, 0.0, 56.0]], "symbols": "Mg As Sr As Mg Mg As Sr As Mg Mg As Sr As Mg Mg As Sr As Mg Mg As Sr As Mg Mg As Sr As Mg Mg As Sr As Mg Mg As Sr As Mg Mg As Sr As Mg Mg As Sr As Mg Mg As Sr As Mg Mg As Sr As Mg Mg As Sr As Mg Mg As Sr As Mg Mg As Sr As Mg O Ba Ti O O O Ba Ti O O O Ba Ti O O O Ba Ti O O O Ba Ti O O O Ba Ti O O O Ba Ti O O O Ba Ti O O O Ba Ti O O O Ba Ti O O O Ba Ti O O O Ba Ti O O O Ba Ti O O O Ba Ti O O O Ba Ti O O O Ba Ti O O O Ba Ti O O O Ba Ti O O O Ba Ti O O O Ba Ti O O O Ba Ti O O O Ba Ti O O O Ba Ti O O O Ba Ti O O O Ba Ti O O O Ba Ti O O O Ba Ti O O O Ba Ti O O", "substrate_atoms": 75, "positions_from_the_learned_potential_A": [[-6.61, 1.27, 7.08], [-8.81, 2.54, 7.66], [-8.8, 0.0, 9.67], [-6.6, 1.27, 11.59], [-8.8, 2.54, 12.4], [-6.6, 1.27, 14.3], [-8.8, 2.54, 15.1], [-8.8, -0.0, 17.04], [-6.6, 1.27, 18.98], [-8.8, 2.54, 19.79], [-6.6, 1.27, 21.69], [-8.81, 2.54, 22.46], [-8.86, -0.02, 24.48], [-6.56, 1.22, 26.03], [-8.4, 2.64, 27.17], [-2.21, 1.27, 7.08], [-4.4, 2.54, 7.66], [-4.4, 0.0, 9.67], [-2.2, 1.27, 11.59], [-4.4, 2.54, 12.4], [-2.2, 1.27, 14.3], [-4.4, 2.54, 15.1], [-4.4, -0.0, 17.04], [-2.2, 1.27, 18.98], [-4.4, 2.54, 19.79], [-2.2, 1.27, 21.69], [-4.4, 2.55, 22.48], [-4.39, -0.1, 24.38], [-2.29, 1.21, 26.17], [-4.46, 2.53, 26.66], [-4.41, 5.09, 7.08], [-6.61, -1.27, 7.66], [-6.6, 3.82, 9.67], [-4.4, 5.08, 11.59], [-6.6, -1.27, 12.4], [-4.4, 5.08, 14.3], [-6.6, -1.27, 15.1], [-6.6, 3.81, 17.04], [-4.4, 5.08, 18.98], [-6.6, -1.27, 19.79], [-4.4, 5.08, 21.69], [-6.61, -1.28, 22.45], [-6.66, 3.88, 24.39], [-4.36, 5.11, 26.58], [-6.7, -1.21, 27.15], [-8.81, -2.54, 7.08], [-0.0, 2.54, 7.66], [-11.0, -3.81, 9.67], [-8.8, -2.54, 11.59], [-0.0, 2.54, 12.4], [-8.8, -2.54, 14.3], [-0.0, 2.54, 15.1], [0.0, 0.0, 17.04], [-8.8, -2.54, 18.98], [-0.0, 2.54, 19.79], [-8.8, -2.54, 21.69], [-0.0, 2.54, 22.47], [-10.96, 3.81, 24.5], [-8.93, -2.51, 26.47], [-0.39, 2.64, 27.26], [-0.0, 5.09, 7.08], [-2.2, 6.36, 7.66], [-2.2, 3.82, 9.67], [-0.0, 5.08, 11.59], [-2.2, 6.35, 12.4], [-0.0, 5.08, 14.3], [-2.2, 6.35, 15.1], [-2.2, 3.81, 17.04], [-0.0, 5.08, 18.98], [-2.2, 6.35, 19.79], [-0.0, 5.08, 21.69], [-2.19, 6.34, 22.46], [-2.14, 3.87, 24.44], [-10.8, 1.3, 26.51], [-2.0, 6.39, 27.16], [-7.41, 2.78, 48.92], [-8.77, 0.88, 47.85], [-6.23, 2.78, 47.64], [-5.83, 0.88, 47.78], [-7.36, 2.79, 46.24], [-4.55, 2.78, 46.26], [-6.03, 0.88, 44.77], [-3.37, 2.78, 44.82], [-8.71, 0.88, 44.81], [-4.59, 2.79, 43.38], [-7.34, 2.79, 43.33], [-8.79, 0.87, 41.91], [-6.1, 2.76, 41.91], [-5.96, 0.87, 41.91], [-7.34, 2.79, 40.49], [-4.59, 2.79, 40.44], [-6.04, 0.87, 39.01], [-3.35, 2.76, 39.01], [-8.71, 0.87, 39.01], [-4.59, 2.79, 37.59], [-7.34, 2.79, 37.54], [-8.79, 0.87, 36.12], [-6.1, 2.76, 36.12], [-5.96, 0.87, 36.12], [-7.34, 2.77, 34.68], [-4.61, 2.78, 34.61], [-6.01, 0.88, 33.25], [-3.38, 2.77, 33.19], [-8.7, 0.86, 33.19], [-4.56, 2.78, 31.75], [-7.35, 2.75, 31.76], [-8.76, 0.81, 30.17], [-6.23, 2.77, 30.37], [-5.77, 0.92, 30.26], [-7.5, 2.74, 29.04], [-1.91, 2.78, 48.92], [-3.27, 0.88, 47.85], [-0.72, 2.78, 47.64], [-0.32, 0.88, 47.78], [-1.86, 2.79, 46.24], [-10.06, -1.03, 46.26], [-0.53, 0.88, 44.77], [-8.87, -1.03, 44.82], [-3.2, 0.88, 44.81], [-10.09, -1.02, 43.38], [-1.84, 2.79, 43.33], [-3.28, 0.87, 41.91], [-0.6, 2.76, 41.91], [-0.46, 0.87, 41.91], [-1.84, 2.79, 40.49], [-10.09, -1.02, 40.44], [-0.53, 0.87, 39.01], [-8.85, -1.06, 39.01], [-3.21, 0.87, 39.01], [-10.09, -1.02, 37.59], [-1.84, 2.79, 37.54], [-3.28, 0.87, 36.12], [-0.6, 2.76, 36.12], [-0.46, 0.87, 36.12], [-1.84, 2.78, 34.69], [-10.09, -1.04, 34.61], [-0.51, 0.87, 33.27], [-8.82, -1.04, 33.26], [-3.21, 0.87, 33.2], [-10.02, -1.05, 31.75], [-1.89, 2.75, 31.74], [-3.17, 0.93, 30.06], [-0.58, 2.78, 30.53], [-0.31, 0.84, 30.34], [-1.42, 2.82, 28.96], [-7.41, -1.03, 48.92], [-8.77, -2.94, 47.85], [-6.23, -1.03, 47.64], [-5.83, 4.69, 47.78], [-7.36, -1.03, 46.24], [-4.55, -1.03, 46.26], [-6.03, 4.69, 44.77], [-3.37, -1.03, 44.82], [-8.71, -2.93, 44.81], [-4.59, -1.02, 43.38], [-7.34, -1.02, 43.33], [-8.79, -2.94, 41.91], [-6.1, -1.06, 41.91], [-5.96, 4.69, 41.91], [-7.34, -1.02, 40.49], [-4.59, -1.02, 40.44], [-6.04, 4.68, 39.01], [-3.35, -1.06, 39.01], [-8.71, -2.94, 39.01], [-4.59, -1.02, 37.59], [-7.34, -1.02, 37.54], [-8.79, -2.94, 36.12], [-6.1, -1.06, 36.12], [-5.96, 4.69, 36.12], [-7.35, -1.03, 34.67], [-4.61, -1.04, 34.58], [-6.01, 4.66, 33.24], [-3.33, -1.04, 33.21], [-8.68, -2.94, 33.2], [-4.48, -1.04, 31.66], [-7.31, -1.02, 31.75], [-8.74, -2.86, 30.06], [-6.08, -1.03, 30.46], [-5.85, 4.64, 30.28], [-7.15, -0.98, 29.02], [-1.91, 6.59, 48.92], [-3.27, 4.69, 47.85], [-0.72, 6.6, 47.64], [-0.32, 4.69, 47.78], [-1.86, 6.6, 46.24], [-10.06, 2.78, 46.26], [-0.53, 4.69, 44.77], [-8.87, 2.78, 44.82], [-3.2, 4.69, 44.81], [-10.09, 2.79, 43.38], [-1.84, 6.6, 43.33], [-3.28, 4.68, 41.91], [-0.6, 6.57, 41.91], [-0.46, 4.69, 41.91], [-1.84, 6.6, 40.49], [-10.09, 2.79, 40.44], [-0.53, 4.68, 39.01], [-8.85, 2.76, 39.01], [-3.21, 4.69, 39.01], [-10.09, 2.79, 37.59], [-1.84, 6.6, 37.54], [-3.28, 4.68, 36.12], [-0.6, 6.57, 36.12], [-0.46, 4.69, 36.12], [-1.86, 6.59, 34.69], [-10.11, 2.78, 34.6], [-0.52, 4.68, 33.28], [-8.86, 2.78, 33.2], [-3.2, 4.69, 33.18], [-10.02, 2.79, 31.74], [-1.82, 6.61, 31.82], [-3.24, 4.62, 30.07], [-0.65, 6.58, 30.47], [-0.32, 4.71, 30.44], [-1.87, 6.56, 29.11]], "relaxed_positions_A": [[-6.61, 1.27, 7.08], [-8.81, 2.54, 7.66], [-8.8, 0.0, 9.67], [-6.6, 1.27, 11.59], [-8.8, 2.54, 12.4], [-6.6, 1.27, 14.3], [-8.8, 2.54, 15.1], [-8.8, 0.0, 17.04], [-6.6, 1.27, 18.98], [-8.8, 2.54, 19.79], [-6.6, 1.27, 21.69], [-8.81, 2.54, 22.48], [-8.84, 0.0, 24.48], [-6.54, 1.24, 26.11], [-8.4, 2.66, 27.19], [-2.21, 1.27, 7.08], [-4.4, 2.54, 7.66], [-4.4, 0.0, 9.67], [-2.2, 1.27, 11.59], [-4.4, 2.54, 12.4], [-2.2, 1.27, 14.3], [-4.4, 2.54, 15.1], [-4.4, 0.0, 17.04], [-2.2, 1.27, 18.98], [-4.4, 2.54, 19.79], [-2.2, 1.27, 21.69], [-4.4, 2.55, 22.5], [-4.39, -0.09, 24.38], [-2.29, 1.23, 26.22], [-4.44, 2.53, 26.69], [-4.41, 5.09, 7.08], [-6.61, -1.27, 7.66], [-6.6, 3.82, 9.67], [-4.4, 5.08, 11.59], [-6.6, -1.27, 12.4], [-4.4, 5.08, 14.3], [-6.6, -1.27, 15.1], [-6.6, 3.81, 17.04], [-4.4, 5.08, 18.98], [-6.6, -1.27, 19.79], [-4.4, 5.08, 21.69], [-6.61, -1.27, 22.48], [-6.66, 3.87, 24.39], [-4.35, 5.11, 26.67], [-6.7, -1.2, 27.16], [-8.81, -2.54, 7.08], [-0.0, 2.54, 7.66], [-11.0, -3.81, 9.67], [-8.8, -2.54, 11.59], [0.0, 2.54, 12.4], [-8.8, -2.54, 14.3], [0.0, 2.54, 15.1], [0.0, 0.0, 17.04], [-8.8, -2.54, 18.98], [0.0, 2.54, 19.79], [-8.8, -2.54, 21.69], [0.0, 2.54, 22.49], [-10.96, 3.82, 24.5], [-8.95, -2.47, 26.53], [-0.36, 2.65, 27.25], [-0.0, 5.09, 7.08], [-2.2, 6.36, 7.66], [-2.2, 3.82, 9.67], [0.0, 5.08, 11.59], [-2.2, 6.35, 12.4], [0.0, 5.08, 14.3], [-2.2, 6.35, 15.1], [-2.2, 3.81, 17.04], [0.0, 5.08, 18.98], [-2.2, 6.35, 19.79], [0.0, 5.08, 21.69], [-2.19, 6.35, 22.49], [-2.14, 3.85, 24.42], [-10.76, 1.34, 26.6], [-1.98, 6.4, 27.18], [-7.41, 2.77, 48.93], [-8.77, 0.87, 47.85], [-6.22, 2.78, 47.64], [-5.82, 0.87, 47.78], [-7.36, 2.78, 46.24], [-4.55, 2.77, 46.26], [-6.03, 0.87, 44.77], [-3.37, 2.77, 44.83], [-8.7, 0.87, 44.81], [-4.59, 2.78, 43.38], [-7.34, 2.78, 43.34], [-8.78, 0.86, 41.91], [-6.1, 2.75, 41.91], [-5.96, 0.87, 41.91], [-7.34, 2.78, 40.49], [-4.59, 2.78, 40.44], [-6.03, 0.86, 39.01], [-3.35, 2.75, 39.02], [-8.71, 0.87, 39.02], [-4.59, 2.78, 37.59], [-7.34, 2.78, 37.54], [-8.78, 0.86, 36.12], [-6.1, 2.75, 36.12], [-5.96, 0.87, 36.12], [-7.35, 2.76, 34.7], [-4.61, 2.77, 34.63], [-6.01, 0.87, 33.24], [-3.38, 2.76, 33.18], [-8.71, 0.85, 33.22], [-4.57, 2.77, 31.76], [-7.35, 2.74, 31.79], [-8.79, 0.79, 30.13], [-6.25, 2.76, 30.38], [-5.79, 0.91, 30.29], [-7.54, 2.74, 29.08], [-1.91, 2.77, 48.93], [-3.27, 0.87, 47.85], [-0.72, 2.78, 47.64], [-0.32, 0.87, 47.78], [-1.86, 2.78, 46.24], [-10.06, -1.04, 46.26], [-0.53, 0.87, 44.77], [-8.87, -1.04, 44.83], [-3.2, 0.87, 44.81], [-10.09, -1.03, 43.38], [-1.84, 2.78, 43.34], [-3.28, 0.86, 41.91], [-0.59, 2.75, 41.91], [-0.46, 0.87, 41.91], [-1.84, 2.78, 40.49], [-10.09, -1.03, 40.44], [-0.53, 0.86, 39.01], [-8.85, -1.07, 39.02], [-3.21, 0.87, 39.02], [-10.09, -1.03, 37.59], [-1.84, 2.78, 37.54], [-3.28, 0.86, 36.12], [-0.59, 2.75, 36.12], [-0.46, 0.87, 36.12], [-1.83, 2.77, 34.7], [-10.1, -1.05, 34.63], [-0.52, 0.86, 33.27], [-8.83, -1.05, 33.26], [-3.22, 0.86, 33.25], [-10.03, -1.07, 31.76], [-1.91, 2.73, 31.75], [-3.19, 0.94, 29.94], [-0.59, 2.76, 30.55], [-0.34, 0.83, 30.37], [-1.41, 2.82, 28.97], [-7.41, -1.04, 48.93], [-8.77, -2.94, 47.85], [-6.22, -1.04, 47.64], [-5.82, 4.68, 47.78], [-7.36, -1.04, 46.24], [-4.55, -1.04, 46.26], [-6.03, 4.68, 44.77], [-3.37, -1.04, 44.83], [-8.7, -2.94, 44.81], [-4.59, -1.03, 43.38], [-7.34, -1.03, 43.34], [-8.78, -2.95, 41.91], [-6.1, -1.07, 41.91], [-5.96, 4.68, 41.91], [-7.34, -1.03, 40.49], [-4.59, -1.03, 40.44], [-6.03, 4.67, 39.01], [-3.35, -1.07, 39.02], [-8.71, -2.95, 39.02], [-4.59, -1.03, 37.59], [-7.34, -1.03, 37.54], [-8.78, -2.95, 36.12], [-6.1, -1.07, 36.12], [-5.96, 4.68, 36.12], [-7.35, -1.04, 34.69], [-4.62, -1.05, 34.6], [-6.01, 4.66, 33.24], [-3.34, -1.04, 33.2], [-8.69, -2.95, 33.23], [-4.48, -1.04, 31.66], [-7.33, -1.02, 31.77], [-8.75, -2.88, 30.05], [-6.09, -1.04, 30.47], [-5.87, 4.63, 30.33], [-7.15, -1.0, 29.05], [-1.91, 6.59, 48.93], [-3.27, 4.68, 47.85], [-0.72, 6.59, 47.64], [-0.32, 4.68, 47.78], [-1.86, 6.59, 46.24], [-10.06, 2.77, 46.26], [-0.53, 4.68, 44.77], [-8.87, 2.77, 44.83], [-3.2, 4.68, 44.81], [-10.09, 2.78, 43.38], [-1.84, 6.59, 43.34], [-3.28, 4.67, 41.91], [-0.59, 6.56, 41.91], [-0.46, 4.68, 41.91], [-1.84, 6.59, 40.49], [-10.09, 2.78, 40.44], [-0.53, 4.67, 39.01], [-8.85, 2.75, 39.02], [-3.21, 4.68, 39.02], [-10.09, 2.78, 37.59], [-1.84, 6.59, 37.54], [-3.28, 4.67, 36.12], [-0.59, 6.56, 36.12], [-0.46, 4.68, 36.12], [-1.85, 6.58, 34.71], [-10.11, 2.77, 34.61], [-0.52, 4.67, 33.28], [-8.86, 2.77, 33.19], [-3.2, 4.67, 33.21], [-10.02, 2.78, 31.74], [-1.82, 6.6, 31.85], [-3.25, 4.6, 30.05], [-0.67, 6.57, 30.49], [-0.35, 4.69, 30.49], [-1.9, 6.55, 29.14]], "largest_force_eV_per_A": 0.039}, "notes_on_the_results": {"warnings": ["The slab of BaTiO₃ carries a field, by which its levels are put 0.19 eV lower at the interface than in its middle. The values are less sure for that.", "In the slab of BaTiO₃, the elements' potentials have shifted from the bulk's by amounts that differ by 0.34 eV, and their mean places its edges.", "BaTiO₃'s bare levels, and so the dipole, are those of its partly filled plane, and may be far from a real surface's. So may the line-up, where the crystals hardly bond.", "In r²SCAN's narrower gaps the two crystals' bands overlap, so charge that passes between them may make the offsets too small."]}, "run_times": ["structure search with the learned potential PET-MAD and D3 (215 atoms): 449 s on 16 vCPUs (AMD EPYC).", "r²SCAN+rVV10 potentials and edges of a bulk crystal in our DFT code, 2 runs (5 atoms): 5 to 17 s each on 16 vCPUs (AMD EPYC, Intel Xeon).", "HSE06 band edges of a bulk crystal in our DFT code, 2 runs (5 atoms): 12 to 19 s each on 16 vCPUs (AMD EPYC, Intel Xeon).", "r²SCAN+rVV10 relaxation of a slab in our DFT code, 3 runs (75 to 215 atoms): 45 to 710 s each on 16 vCPUs (Intel Xeon).", "r²SCAN+rVV10 single point of a slab in our DFT code, 3 runs (75 to 215 atoms): 74 to 761 s each on 16 vCPUs (Intel Xeon)."]}